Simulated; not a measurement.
{"property": "segregation of a dopant, solute or vacancy to a planar fault", "host": "InP", "host_structure": "zinc-blende", "fault": "intrinsic stacking fault on (1 1 1)", "guest": "Te on a site of P, at a charge of +1", "series": ["Guests on sites of P at the intrinsic stacking fault on (1 1 1) in zinc-blende InP"], "definition": "A segregation energy is that of the cell with the guest at a site, less that with it at the reference, 13.3 Å from the fault's middle. A negative one means that the fault binds the guest. The cell has a uniform background of opposite charge, and no free carriers. The record is for this charge alone, which needn't be the stable one. The fault is polar: in r²SCAN an electron's potential energy steps by +0.033 eV across it, as the height rises towards the cation face. So a positive guest lies 0.033 eV higher anywhere below the fault, until free carriers screen the step. Its energies are shifted to count from the crystal on the other side, with the repeated cell's own field taken out. Every method takes r²SCAN's step, so they agree more than they otherwise would. ", "method": "r²SCAN in VASP 6.6.1, with plane waves and PAW, in a fixed periodic cell of 192 sites, in which the faults lie 27 Å apart and the guest 14.6 Å from its images. The learned potential PET-MAD, which knows no charge, relaxed 20 starts, with the guest or its neighbours pushed off each site. r²SCAN relaxed every atom, from each ideal site, shaken and without symmetry. It took the PAW files P, In and Te_GW, and our own optimiser moved the atoms. Any Bader charges are critic2's, on VASP's grid, and any moments are within the PAW spheres. The plane waves had a cutoff of 350 eV, with Gaussian smearing of 0.01 eV, and energies are taken to zero width. The k-mesh was 2×2×1, shifted off Γ. Each final structure was run with and without spin, unless it had closed shells and a gap of over 0.4 eV, and the lower state kept. HSE06 and PBEsol repeated the main sites as single points on r²SCAN's structures, at 350 and 350 eV. The structures were scaled by 0.998 for PBEsol, which brings the pure host to that functional's own volume. HSE06 began from r²SCAN's spin, at the one k-point (¼, ¼, ¼) and with a coarser grid for the orbitals, and its energies add r²SCAN's change from those to its own mesh and grid. There is no spin–orbit coupling, and no vibration or temperature. Neighbours are listed out to 3.14 Å, or to 1.22 times the nearest one's distance if that is more. The clean fault's and the perfect crystal's values are from smaller cells, with their own meshes and cutoffs. VASP's warning BRMIX is harmless where it comes from starting a charged cell with neutral atoms' densities.", "known_errors": "No segregation energy has been checked against a measurement. Wider or longer cells moved ten guests' energies by 0.003 eV (3%) on average, and at most by 0.019. A search with about three times the starts, and harder shakes, changed one of 32 cases drawn at random by over 0.01 eV: an interstitial H, by 0.08. None of those guests had a lone pair. Any checks and tests that are quoted were made in another program, our DFT code, on like cells. On 33 cases in semiconductors, the two programs' segregation energies differed on average by 0.005 eV (2%) in r²SCAN and 0.004 (2%) in HSE06, and at most by 0.04 of 1.5 eV.", "segregation_energy_on_the_site_nearest_the_fault's_middle_eV": {"r2SCAN": 0.005, "HSE06": 0.01, "PBEsol": 0.005}, "agreement": "Every method is within 0.01 of zero.", "lowest_site_near_the_fault": {"height_ang": 3.01, "segregation_energy_eV": {"r2SCAN": -0.009, "HSE06": -0.007, "PBEsol": -0.007}}, "sites": [{"height_ang": -0.43, "segregation_energy_eV": {"r2SCAN": 0.005, "HSE06": 0.01, "PBEsol": 0.005}, "r2SCAN": {"without_the_guest": {"stacking": "hexagonal", "neighbours_ang": "3 In at 2.576, 1 In at 2.581"}, "neighbours_ang": "3 In at 2.868, 1 In at 2.875", "move_off_the_site_ang": 0.01, "bader_charge_e": -0.6, "gap_on_a_mesh_that_misses_the_band_edges_eV": 1.8}}, {"height_ang": 3.01, "segregation_energy_eV": {"r2SCAN": -0.009, "HSE06": -0.007, "PBEsol": -0.007}, "r2SCAN": {"without_the_guest": {"stacking": "hexagonal", "neighbours_ang": "3 In at 2.574, 1 In at 2.581"}, "neighbours_ang": "3 In at 2.866, 1 In at 2.879", "move_off_the_site_ang": 0.01, "bader_charge_e": -0.6, "gap_on_a_mesh_that_misses_the_band_edges_eV": 1.82}}, {"height_ang": -3.87, "segregation_energy_eV": {"r2SCAN": 0.027}, "r2SCAN": {"without_the_guest": {"stacking": "cubic", "neighbours_ang": "4 In at 2.576"}, "neighbours_ang": "4 In at 2.868", "move_off_the_site_ang": 0.01, "bader_charge_e": -0.6, "gap_on_a_mesh_that_misses_the_band_edges_eV": 1.76}}, {"height_ang": -10.74, "segregation_energy_eV": {"r2SCAN": 0.032}, "r2SCAN": {"without_the_guest": {"stacking": "cubic", "neighbours_ang": "4 In at 2.575"}, "neighbours_ang": "3 In at 2.865, 1 In at 2.871", "move_off_the_site_ang": 0.0, "bader_charge_e": -0.6, "gap_on_a_mesh_that_misses_the_band_edges_eV": 1.72}}, {"height_ang": 13.31, "role": "the reference", "stands_at_eV": 0.0, "r2SCAN": {"without_the_guest": {"stacking": "cubic", "neighbours_ang": "4 In at 2.575"}, "neighbours_ang": "3 In at 2.866, 1 In at 2.871", "move_off_the_site_ang": 0.0, "bader_charge_e": -0.6, "gap_on_a_mesh_that_misses_the_band_edges_eV": 1.72}}], "clean_fault_r2SCAN": {"energy_mJ_per_m2": 17.8, "expansion_along_the_normal_ang": 0.016, "volume_for_each_site_ang3": 26.3}, "perfect_crystal_r2SCAN": {"space_group": "F-43m (216)", "unstrained_cell_to_which_the_indices_refer": {"a_ang": 5.946, "b_ang": 5.946, "c_ang": 5.946, "alpha": 90.0, "beta": 90.0, "gamma": 90.0}, "bulk_modulus_at_fixed_shape_and_sites_GPa": 70, "unstrained_gap_on_its_own_denser_mesh_eV": 0.94}, "structures_r2SCAN": {"about": "The atoms are those nearest the guest, in Å from it, with z along the fault's normal.", "cell_ang": [[12.614, -7.283, 0.0], [0.0, 14.566, 0.0], [0.0, 0.0, 27.482]], "at_a_height_of_-0.43_ang": ["Te 0.000 0.000 0.000", "In 2.337 1.350 0.971", "In 0.000 -2.699 0.971", "In -2.338 1.350 0.971", "In 0.000 0.000 -2.875", "P 2.118 3.692 0.002", "P 4.256 -0.012 0.002", "P -2.139 -3.680 0.002", "P 2.139 -3.680 0.002", "P -4.256 -0.012 0.002", "P -2.118 3.692 0.002", "P 2.141 1.236 -3.476", "P 0.000 -2.473 -3.476", "P -2.142 1.237 -3.476", "P 2.126 1.227 3.507", "P 0.001 -2.454 3.507", "P -2.125 1.227 3.507", "In 0.001 0.000 4.300"], "at_the_reference": ["Te 0.000 0.000 0.000", "In -2.337 -1.349 0.966", "In 0.000 2.698 0.966", "In 2.337 -1.349 0.966", "In 0.001 0.000 -2.871", "P 2.137 3.679 -0.005", "P 4.255 0.011 -0.005", "P -2.118 -3.691 -0.005", "P 2.118 -3.691 -0.006", "P -4.255 0.012 -0.005", "P -2.137 3.680 -0.006", "P 0.001 -2.472 -3.471", "P -2.141 1.237 -3.471", "P 2.142 1.237 -3.470", "P -0.001 2.446 3.497", "P 2.117 -1.224 3.497", "P -2.120 -1.224 3.497"]}, "run_times": ["r²SCAN relaxation of the perfect crystal, in VASP (2 atoms): 128 s on 16 vCPUs (AMD EPYC).", "r²SCAN relaxation of a fault, with single points of it and of the perfect crystal, in VASP, 2 runs (16 to 28 atoms): 157 to 460 s each on 32 vCPUs (AMD EPYC).", "a search of a guest's sites and forms on the learned potential PET-MAD (192 atoms): 106 s on 16 vCPUs (AMD EPYC).", "r²SCAN runs of the wide cell without a guest, in VASP, 2 runs (192 atoms): 606 to 2,124 s each on 32 vCPUs (AMD EPYC).", "r²SCAN relaxation and single point of a guest at one site, in VASP, 5 runs (192 atoms): 1,326 to 2,934 s each on 32 vCPUs (AMD EPYC, Intel Xeon).", "HSE06 single points on r²SCAN's structures, in VASP, 3 runs (192 atoms): 2,906 to 3,213 s each on 32 vCPUs (AMD EPYC).", "PBEsol search for the perfect crystal's volume, in VASP (2 atoms): 20 s on 16 vCPUs (AMD EPYC).", "PBEsol single points on r²SCAN's structures, in VASP, 3 runs (192 atoms): 266 to 324 s each on 32 vCPUs (AMD EPYC, Intel Xeon)."]}